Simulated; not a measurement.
{"formula": "NbRh6Sn", "space_group": "P4/mmm", "property": "orbital make-up of the electronic states", "method": {"name": "r²SCAN, with Löwdin's projections of the states", "program": "our DFT code", "known_error": "In our tests on 61 crystals, our DFT code and VASP agreed within 0.05 eV on a centre and 1 point on a share nine times in ten, but another choice of orbitals often changes a share by 10 to 60% of itself, and typically moves a centre by 0.1 eV, or by 0.3 for an early metal's d and 0.7 for a metal's p."}, "notes": ["Our DFT code projects the states on free atoms' orbitals, made orthogonal by Löwdin's method, and our own script averages over energy, so counts and shares are approximate.", "A shell's centre is the mean energy of the middle 80% of its filled states, over all its element's atoms, and its marks are the means around their 10% and 90% points. Its count includes its share of the bonds, so a formally empty shell has one too.", "Energies are from the Fermi level, and states are counted down to −12 eV, or −17 for Nb 4d, Sn 5s and Sn 5p. A shell may have gaps between its marks, so its centre is a mean and needn't be a level. Weight in a distant band can pull a mark far out, and the centre too.", "Densities of states are of both spins, and are converged to about 5%, except beside narrow peaks and in dips. Those at the Fermi level are averaged over about 0.1 eV, so beside a steep edge they take in its tail.", "The rest of the states lies in shells that aren't named, such as most elements' outer s, or in no orbital, as between the atoms. Most metals' empty p shells aren't projected on, so their neighbours' counts and shares take in part of that weight.", "These states are calculated without spin–orbit coupling, which would split Sn 5p."], "values": {"filled_shells": {"Nb 4d": {"electrons_per_atom": 4.0, "centre_eV": -3.15, "lower_mark_eV": -5.3, "upper_mark_eV": -1.0}, "Rh 4d": {"electrons_per_atom": 8.2, "centre_eV": -2.75, "lower_mark_eV": -4.9, "upper_mark_eV": -0.8}, "Sn 5s": {"electrons_per_atom": 1.4, "centre_eV": -8.07, "lower_mark_eV": -9.8, "upper_mark_eV": -1.3}, "Sn 5p": {"electrons_per_atom": 2.5, "centre_eV": -4.38, "lower_mark_eV": -6.1, "upper_mark_eV": -1.5}}, "states_at_the_fermi_level_per_eV_per_atom": 0.54, "mean_states_per_eV_per_atom_in_ranges_from_the_fermi_level": {"−1.5 to 0 eV": 1.24, "−0.3 to 0 eV": 0.65, "0 to 0.3 eV": 0.56, "0 to 1.5 eV": 0.54}, "shares_at_the_fermi_level_percent": {"Rh 4d": 76, "Nb 4d": 7, "Sn 5p": 3, "the rest": 13}, "states_at_the_fermi_level_per_eV_per_atom_of_its_element": {"Nb 4d": 0.31, "Rh 4d": 0.54, "Sn 5s": 0.02, "Sn 5p": 0.11}}, "structure": {"cell": {"a": 3.897, "c": 7.786}, "sites": [["Nb", "1a", 0, 0, 0], ["Rh", "1c", 0.5, 0.5, 0], ["Rh", "1d", 0.5, 0.5, 0.5], ["Rh", "4i", 0, 0.5, 0.2423], ["Sn", "1b", 0, 0, 0.5]], "relaxed_in": "r²SCAN", "starting_structure": "a guess, made by putting other elements into another crystal's structure, and relaxing or resizing it with learned potentials"}, "ground_state": {"method": "r²SCAN", "program": "our DFT code", "energy_above_hull_meV_per_atom": 0, "magnetic_order": "none"}, "notes_on_the_results": {"notes": ["Within 1.5 eV of the Fermi level the density of states, per eV and atom and averaged over about 0.1 eV, is highest (1.91) at −1.20 eV. Within 1.5 eV of the Fermi level it is lowest (0.27) at +1.15 eV."]}, "run_times": {"this_property": ["Our DFT code, r²SCAN single point with density of states (8 atoms, 405 k-points, 2,601-point k-mesh for the density of states): 13 s on 16 vCPUs (AMD EPYC)."]}}